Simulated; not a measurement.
{"material": "amorphous Sr₄₄Si₃₇Al₁₉ oxide", "family": "silicate, aluminate and oxynitride glasses", "design": {"Al": 19, "Mg": 0, "Sr": 44, "La": 0, "Y": 0, "Sc": 0, "Ta": 0, "Ti": 0, "nitrogen": 0}, "nominal_atomic_percent": {"Sr": 17.85, "Si": 15.01, "Al": 7.71, "O": 59.43}, "method": "One small cell of this glass, which a learned potential quenched from the melt. r²SCAN in the DFT code relaxed the atoms without spin, in a cell whose volume the potential had set, and HSE06 was run on the result. A gap lies between a cell's highest filled and lowest empty levels at Γ, so tail and defect states count. The formation energy is from the elements' crystals and O₂ and N₂ molecules, with no correction. The quench is many orders of magnitude faster than any real melt's, and the glass has no hydrogen or pores, so a deposited film may be denser or lighter. This composition may crystallise or unmix when it is really melted.", "check_against_measurements": "None of these values has been checked against measurements.", "atoms_in_the_cell": {"Al": 6, "O": 47, "Si": 12, "Sr": 14}, "shows_crystalline_order": false, "formation_energy_ev_per_atom": -3.182, "r2scan_gap_ev": 4.237, "hse06_gap_ev": 5.297, "relaxation": {"converged": true, "steps": 8, "energy_change_ev": -0.076, "largest_force_left_ev_per_angstrom": 0.023}, "structure_from_the_learned_potential": {"cubic_cell_side_angstrom": 10.576, "positions_angstrom": {"Al": [[1.108, 0.324, 7.929], [4.593, 6.995, 8.453], [6.345, 10.19, 1.779], [5.236, 0.633, 4.675], [6.02, 7.196, 1.528], [6.579, 4.962, 9.928]], "O": [[3.674, 6.494, 7.047], [5.597, 0.605, 8.112], [1.404, 1.964, 8.555], [10.053, 4.124, 1.943], [5.473, 9.791, 5.721], [9.951, 10.316, 8.16], [6.401, 1.14, 0.775], [9.538, 1.617, 1.678], [0.122, 9.954, 2.566], [8.883, 6.132, 3.084], [8.234, 4.818, 9.31], [6.649, 1.648, 4.863], [3.693, 5.555, 4.593], [6.927, 5.9, 0.786], [4.973, 3.054, 1.978], [8.985, 3.669, 4.269], [8.837, 2.735, 7.721], [3.877, 1.527, 0.02], [7.527, 9.565, 7.361], [8.007, 10.324, 2.438], [2.402, 9.27, 4.737], [10.006, 7.785, 9.293], [0.898, 0.625, 6.008], [2.758, 10.386, 7.314], [3.423, 7.228, 9.808], [4.944, 4.128, 6.545], [9.426, 10.011, 0.153], [6.045, 8.798, 0.796], [2.364, 4.301, 6.671], [5.175, 10.516, 3.049], [1.322, 9.805, 9.47], [2.935, 8.903, 1.305], [8.942, 8.179, 4.706], [1.216, 2.44, 0.653], [1.686, 6.525, 1.284], [3.501, 1.064, 5.021], [5.168, 8.58, 8.048], [1.153, 2.456, 3.207], [2.591, 4.115, 9.622], [5.863, 3.334, 10.018], [5.971, 6.031, 8.723], [10.56, 3.964, 9.547], [4.307, 6.695, 1.738], [6.661, 7.501, 3.18], [0.62, 5.287, 4.077], [7.311, 6.208, 5.382], [9.891, 5.16, 7.297]], "Si": [[9.465, 10.516, 1.74], [7.917, 7.049, 4.146], [5.177, 2.295, 0.562], [3.033, 7.357, 0.875], [5.924, 9.815, 7.296], [1.387, 3.086, 9.732], [9.37, 4.097, 8.39], [10.337, 9.36, 9.473], [0.227, 2.641, 1.927], [9.802, 4.811, 3.479], [2.433, 10.572, 5.709], [3.698, 5.069, 6.137]], "Sr": [[7.313, 2.509, 2.757], [4.524, 7.835, 4.495], [3.97, 2.546, 8.084], [2.663, 0.441, 2.451], [3.82, 9.848, 9.721], [8.786, 10.436, 5.442], [7.2, 3.81, 6.038], [9.483, 6.124, 0.522], [8.103, 7.131, 7.549], [0.738, 7.829, 3.571], [7.839, 0.933, 9.111], [1.529, 5.986, 8.365], [3.007, 4.572, 2.527], [0.604, 3.173, 5.651]]}}, "structure_relaxed_by_dft": {"cubic_cell_side_angstrom": 10.576, "positions_angstrom": {"Al": [[1.112, 0.327, 7.915], [4.594, 6.984, 8.472], [6.354, 10.174, 1.778], [5.258, 0.624, 4.673], [6.029, 7.207, 1.534], [6.572, 4.955, 9.957]], "O": [[3.668, 6.47, 7.072], [5.57, 0.594, 8.105], [1.396, 1.966, 8.532], [10.04, 4.117, 1.943], [5.475, 9.785, 5.73], [9.951, 10.321, 8.118], [6.41, 1.133, 0.78], [9.54, 1.599, 1.74], [0.139, 9.896, 2.501], [8.918, 6.152, 3.096], [8.238, 4.834, 9.345], [6.674, 1.638, 4.875], [3.671, 5.563, 4.612], [6.937, 5.892, 0.819], [4.988, 3.047, 1.986], [8.979, 3.697, 4.287], [8.801, 2.752, 7.746], [3.889, 1.513, 0.037], [7.514, 9.579, 7.366], [8.02, 10.291, 2.426], [2.41, 9.267, 4.744], [9.985, 7.811, 9.312], [0.912, 0.64, 5.995], [2.763, 10.379, 7.312], [3.417, 7.224, 9.817], [4.93, 4.114, 6.526], [9.415, 10.047, 0.126], [6.048, 8.793, 0.781], [2.346, 4.299, 6.675], [5.187, 10.507, 3.051], [1.309, 9.815, 9.46], [2.937, 8.905, 1.289], [8.962, 8.199, 4.704], [1.146, 2.437, 0.605], [1.695, 6.524, 1.295], [3.523, 1.058, 5.03], [5.189, 8.559, 8.049], [1.183, 2.454, 3.171], [2.599, 4.085, 9.623], [5.861, 3.325, 10.032], [5.967, 6.007, 8.735], [0.014, 4.019, 9.476], [4.316, 6.695, 1.739], [6.698, 7.54, 3.173], [0.63, 5.266, 4.071], [7.301, 6.245, 5.372], [9.818, 5.18, 7.267]], "Si": [[9.471, 10.495, 1.732], [7.933, 7.077, 4.148], [5.186, 2.284, 0.576], [3.037, 7.356, 0.885], [5.91, 9.807, 7.302], [1.375, 3.086, 9.701], [9.344, 4.126, 8.382], [10.327, 9.386, 9.447], [0.222, 2.635, 1.92], [9.809, 4.811, 3.478], [2.447, 10.574, 5.709], [3.681, 5.06, 6.149]], "Sr": [[7.317, 2.522, 2.755], [4.559, 7.81, 4.544], [3.96, 2.548, 8.081], [2.681, 0.406, 2.43], [3.798, 9.851, 9.698], [8.796, 10.444, 5.486], [7.18, 3.835, 6.028], [9.498, 6.14, 0.526], [8.068, 7.138, 7.572], [0.764, 7.808, 3.58], [7.796, 0.931, 9.112], [1.536, 5.968, 8.374], [3.008, 4.572, 2.534], [0.599, 3.191, 5.648]]}}, "run_times": ["a learned potential's quench at 7 K/ps in LAMMPS, 4 melts to a run, 4 runs (397 to 402 atoms): 3,355 to 4,379 s each on 4 vCPUs (AMD EPYC).", "a learned potential's quench of 6 small cells in LAMMPS (79 atoms): 188 s on 4 vCPUs (AMD EPYC).", "r²SCAN relaxation, 6 runs (79 to 81 atoms): 35 to 93 s each on 16 vCPUs (AMD EPYC, Intel Xeon).", "r²SCAN single point, 6 runs (79 to 81 atoms): 9 to 18 s each on 16 vCPUs (AMD EPYC, Intel Xeon).", "HSE06 single point, 6 runs (79 to 81 atoms): 14 to 34 s each on 16 vCPUs (AMD EPYC, Intel Xeon)."]}